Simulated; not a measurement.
{"film": "amorphous Ga–Zn oxide (Ga:Zn = 1:2)", "defect": "an added O₂ molecule", "series": "O₂ molecules in amorphous Ga–Zn oxide (Ga:Zn = 1:2), from site to site", "method": "Plane-wave PAW DFT in our DFT code, at the one k-point (¼, ¼, ¼) and at the film's own fixed lattice. r²SCAN found the structures, with the middle of a smooth cutoff at 330 eV in the searches and then at 540 eV. HSE06, DD-PBE0 and HISS are single points at those structures, at 510 eV. DD-PBE0 has 1/ε∞ = 0.302 of exact exchange, by the film's calculated ε∞, and HISS is a double range-separated hybrid. An even number of electrons was relaxed without spin, and then tested for a lower magnetic state in r²SCAN, but not in the hybrids. \"HSE06, relaxed\" is no single point, but has each structure converged again in HSE06. At each charge DFT relaxed starting structures about the site. Where a first round of those gave a form of the wanted sort, with an even number of electrons, a learned potential proposed more. The lowest form of that sort was taken, which needn't be the lowest in the cell. Where hops were searched, it then settled, step by step, into any lower minimum that it reaches with its charge kept, either over less than 0.2 eV or, if that minimum is no hop away, by a way no higher than its lowest hop. The film wasn't annealed about it. The two added O stay bonded: as a molecule at 0, a superoxide at −1 and a peroxide at −2. Unlike other even forms, the molecule was relaxed with spin, as a triplet, and has to keep at least 1.4 of its spin of 2 on its own atoms. Two separate added O may lie lower, and so may the charge −4, as two oxide ions. The first starts lay within about 3.5 Å of the chosen O, and were followed wherever they relaxed to. No dispersion correction was added, which would lower a molecule's energy in the film. Its turning and rattling are treated as harmonic vibrations, which is crude in a wide void. A hop moves the defect by over 1.5 Å, or changes which anions are bonded to each other. It keeps its charge all the way, and in r²SCAN has a barrier back of at least 0.15 eV. Ways on which the charge leaves for a band weren't aimed at, and don't count. A hop may only cross the void that it's in, and leaving that can take several times as much, so the lowest doesn't show how mobile it is. It starts beside its cell's widest void, so the barriers to leaving that are probably higher than those between narrower places. Only the triplet's moves to other voids were aimed at, and at most sites only to those in which the molecule has at least 1.6 of its spin. That shuts out narrow voids, and any where it shares its spin with the film's O. A way counts if it keeps 1.4 at every minimum, though it may have less at a saddle. Splitting, or bonding to the film's O as a singlet, may be easier. A hop's barrier is r²SCAN's highest saddle over the start, with no zero-point energy or correction for images. Where it has several, those within 0.1 eV of that one were tested too, and some lower ones, as where its prefactor is large. Its rate adds the waiting time over any of them that lengthens the wait by a quarter or more in some method. An untested one may still be the slowest. A rate is along that one way, and counts no time in any minimum but the start. A hop's end may fall further. A single hop may be undone, so these aren't the activation energies of diffusion. Climbing-image nudged elastic bands (NEBs) ran towards the likeliest neighbouring minima. A saddle was sought at each hump, and any that converged was relaxed down both sides, until saddles, or NEBs with no hump, joined the two ends, or a few rounds had run. The lowest hops found are given, with each sort of end in turn. Rates are from harmonic transition-state theory with quantum modes and no thermal expansion, times Skodje and Truhlar's tunnelling factor for a parabolic barrier. A prefactor is one saddle's rate divided by exp(−barrier/kT), so it includes the zero-point energy, which the barrier leaves out. Every method's rate has r²SCAN's prefactor, in which any other mode within 15 cm⁻¹ of zero counts as 15. The modes are the whole cell's, at the lower cutoff. Structures and charges are r²SCAN's. A way that was still unjoined after a few rounds of NEBs was dropped, unless those put it under every joined hop, in which case more were run. In, Ga and Zn count as bonded to O, F or N within 2.65, 2.35 and 2.5 Å, and to Cl within 0.35 more. Two anions are bonded within 2.1 Å, or 2.3 with Cl. A metal's count of O leaves out an added O₂. Its bond to O is broken or made if it passes that length by 0.15 Å on both sides.", "film's_making": "The film is modelled by 7 cubic, periodic and stoichiometric cells of 156 atoms, with no surface and no hydrogen of their own. A learned potential cooled each from a melt, at 30 K/ps from 1,900 to 700 K, at no pressure. Most compositions were cooled more slowly, but those like this one then tend to crystallise. 1 more of this film's cells was dropped for beginning to crystallise. r²SCAN relaxed the cells to zero pressure, though a cube keeps a shear stress of about 1 GPa, and aged them: it put a vacancy (neutral, and +2) or a proton at each O, or a hydride beside each metal atom, relaxed, undid that and relaxed again, and kept any form that was over 0.04 eV lower with no O–O or metal–metal bond. A wider search can still find lower ones. A sputtered or ALD film isn't made so, and its structure may differ.", "known_errors": "At 14 sites of seven such defects in two compositions, r²SCAN's search was repeated with about twice the starts and paths. Two, of F and Cl in an O's place, found lower starts and hadn't ended. Of the others' 14 lowest barriers, eight stayed within 0.05 eV, and six fell, by 3 to 23%, so a lower hop is often missed. Converged again in cells four times as large, in r²SCAN at the lower cutoff, 13 barriers moved by 0.06 eV (root mean square; 4% of their mean), and one of them by about 20%. Another, which moves 26 atoms, didn't converge there. At the same structures, 94 r²SCAN barriers, none of them O₂'s, differed in VASP by 0.05 eV (root mean square; 4% of their mean), and the oxide ion's by 9%. Against the RPA at the same structures, 131 barriers of F, Cl, N₂ and the oxide ion differed by 8% in r²SCAN, 4% in HSE06, 5% in DD-PBE0 and 14% in HISS (root mean squares, over their mean of 1.3 eV). These defects' prefactors weren't tested, and nor was the harmonic approximation.", "lab_check": "We know of no measured barrier or rate that is surely this defect's, so these values are unchecked.", "cell": {"atoms": "Ga24 Zn48 O84", "side_Å": 12.67, "film's_density_g/cm³": 5.14}, "site": "cell 5, site 115, an O that was chosen beside its cell's widest void", "charges": [{"charge": "0", "start": {"it_is": "a triplet O₂ molecule", "bonds": ["O–O at 1.207 Å"], "its_anions": [{"atom": "O", "its_metals_(and_how_many_O_each_has)": "none", "Bader_charge_e": -0.01, "spin": 0.96}, {"atom": "O", "its_metals_(and_how_many_O_each_has)": "Zn at 2.49 Å (4 O)", "Bader_charge_e": -0.06, "spin": 0.91}]}, "other_charges'_lowest_forms,_with_electrons_at_the_conduction_edge": {"−1": {"away_Å": 2.4, "over_this_start,_with_that_move_but_no_barrier_eV": {"r²SCAN": -0.48, "HSE06": -0.71, "DD-PBE0": -1.2, "HISS": -1.05, "HSE06, relaxed": -0.72}}, "−2": {"away_Å": 3.0, "over_this_start,_with_that_move_but_no_barrier_eV": {"r²SCAN": -0.87, "HSE06": -1.32, "DD-PBE0": -2.29, "HISS": -1.99, "HSE06, relaxed": -1.35}}}, "search": "12 relaxations at neighbouring places, 6 NEBs and 7 saddles, some of which may be the same", "hops": [{"hop": "O₂ moves to another place", "its_move_Å": 4.27, "saddles_on_the_way": 1, "film's_change": {"furthest_move": "O by 4.40 Å", "move_over_0.5_Å": "2 O"}, "saddle": {"its_unstable_mode_moves_most": "O", "bonds": ["O–O at 1.211 Å"], "its_anions": [{"atom": "O", "its_metals_(and_how_many_O_each_has)": "none", "Bader_charge_e": -0.07, "spin": 0.9}, {"atom": "O", "its_metals_(and_how_many_O_each_has)": "none", "Bader_charge_e": -0.02, "spin": 0.96}], "atoms_within_3.5_Å_of_the_moving_O_xyz": "O 0.00 0.00 0.00; O -0.08 -0.39 -1.14; Zn -2.49 -0.14 -0.48; O 2.07 -1.48 -0.43; O 1.37 1.81 -1.28; Zn 2.59 0.30 -0.34; O -1.82 -1.91 -0.02; O -2.00 1.56 -1.18; Zn -0.42 2.27 -1.96; O -1.00 0.86 2.73; O 0.51 -1.92 2.40; Ga 1.82 -2.31 1.17; Zn -1.23 -2.48 1.69; Zn 1.26 3.20 0.16", "imaginary_wavenumber_cm⁻¹": 80}, "end": {"it_is": "a triplet O₂ molecule", "bonds": ["O–O at 1.208 Å"], "its_anions": [{"atom": "O", "its_metals_(and_how_many_O_each_has)": "Zn at 2.41 Å (4 O)", "Bader_charge_e": -0.03, "spin": 0.94}, {"atom": "O", "its_metals_(and_how_many_O_each_has)": "Zn at 2.40 Å (4 O)", "Bader_charge_e": -0.12, "spin": 0.85}]}, "end_over_the_start_eV": {"r²SCAN": 0.77, "HSE06": 0.9, "DD-PBE0": 0.88, "HISS": 0.88}, "barrier_eV": {"r²SCAN": 1.06, "HSE06": 1.13, "DD-PBE0": 1.11, "HISS": 1.09, "HSE06, relaxed": 1.14}, "barrier's_range_across_methods": {"eV": 0.08, "percent_of_their_mean": 7}, "zero-point_change_eV": 0.02, "rates": {"100 °C": {"prefactor_THz": 0.2, "log10_of_the_rate_per_second": {"r²SCAN": -3.0, "HSE06": -4.0, "DD-PBE0": -3.6, "HISS": -3.4, "HSE06, relaxed": -4.0}, "range_in_decades": 1.0}, "250 °C": {"prefactor_THz": 0.22, "log10_of_the_rate_per_second": {"r²SCAN": 1.1, "HSE06": 0.4, "DD-PBE0": 0.7, "HISS": 0.9, "HSE06, relaxed": 0.4}, "range_in_decades": 0.7}, "400 °C": {"prefactor_THz": 0.23, "log10_of_the_rate_per_second": {"r²SCAN": 3.4, "HSE06": 2.9, "DD-PBE0": 3.1, "HISS": 3.2, "HSE06, relaxed": 2.9}, "range_in_decades": 0.6}}, "notes": ["At the end, relaxing in HSE06 led to another structure, with a move of 0.6 Å, so that has no value."]}], "barriers_of_the_other_hops_that_were_found,_in_r²SCAN_at_the_lower_cutoff_eV": [1.79], "notes": ["In r²SCAN, HSE06, DD-PBE0, HISS and relaxed HSE06, another charge's lowest form lies under the top of every hop that was found, so it may sooner change its charge in a film that has free electrons. Doing so in place may take more."]}], "note_on_the_runs": "A run of rough relaxations has up to four, with the time of all and the steps of the longest.", "run_times": ["rough r²SCAN relaxations of a search, in our DFT code, 3 runs (158 atoms): 729 to 1,325 s each on 8 vCPUs (AMD EPYC, Intel Xeon).", "rough r²SCAN bands, with their saddles and descents, in our DFT code, 6 runs (158 atoms): 1,856 to 5,417 s each on 8 vCPUs (Intel Xeon).", "r²SCAN saddle search and single point, in our DFT code (158 atoms): 1,281 s on 16 vCPUs (Intel Xeon).", "single points in HSE06, DD-PBE0, HISS, with the search for lower states, in our DFT code, 2 runs (158 atoms): 3,045 to 3,161 s each on 32 vCPUs (AMD EPYC).", "HSE06 saddle search and single point, in our DFT code (158 atoms): 1,472 s on 32 vCPUs (AMD EPYC).", "r²SCAN relaxation and single point, in our DFT code (158 atoms): 1,092 s on 16 vCPUs (Intel Xeon).", "HSE06 relaxation and single point, in our DFT code (158 atoms): 2,357 s on 32 vCPUs (Intel Xeon).", "the whole cell's rough r²SCAN force constants, by finite differences, in our DFT code, 2 runs (158 atoms): 275 to 283 s each on one H100."]}